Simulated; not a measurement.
{"series": "The (100) films of TiN (rock salt), with Cl on the upper face", "what_changes": "the thickness", "about": "These values are gathered from the members' own records, and the series may have further members that aren't given here. A pair of members is compared in the methods that have both. The methods disagree on it if two put it in opposite orders, each by more than any stated margin, and it's otherwise too close to tell if one is within that margin. Signs are counted likewise. A percentage is null where the mean size is within the margin. Agreement between methods doesn't show that they're right.", "quantities": [{"quantity": "the ballistic conductance per area along [011], in 1/(fΩ m²)", "methods_and_checks": ["Plane-wave DFT in VASP, for perfect, free-standing cuts through the crystal, relaxed in r²SCAN, and scaled to each other method's lattice. The cover has one atom in every 2 repeats of the bare film, or 5.6 per nm². It's perfectly ordered, so it changes the bands but scatters nothing. Its atoms lie 4.2 Å apart, in rows that are 4.2 Å apart and run at 45° to [011] and 0° to [001]. Sizes are nominal. The ballistic conductance counts the open channels at 300 K, and isn't a resistivity. It hasn't been checked against measurements."], "members": [{"member": "0.64 nm, of Ti6ClN6", "r²SCAN": 0.891, "PBEsol": 0.894, "RPBE": 0.871}, {"member": "1.06 nm, of Ti10ClN10", "r²SCAN": 1.13, "PBEsol": 1.14, "RPBE": 1.11}], "agreement": {"margin": 0.04, "all methods": {"on_each_member's_sign": {"agree": 2, "disagree": 0}, "on_each_pair's_order": {"agree": 1, "disagree": 0}}, "PBEsol against r²SCAN": {"on_each_member's_sign": {"agree": 2, "disagree": 0}, "on_each_pair's_order": {"agree": 1, "disagree": 0}, "mean_difference": 0.0065, "mean_absolute_difference_as_percent_of_the_mean_size": 0.6, "mean_absolute_difference_in_changes_between_members_as_percent_of_their_mean_size": 2.9}, "RPBE against r²SCAN": {"on_each_member's_sign": {"agree": 2, "disagree": 0}, "on_each_pair's_order": {"agree": 1, "disagree": 0}, "mean_difference": -0.02, "mean_absolute_difference_as_percent_of_the_mean_size": 2.0, "mean_absolute_difference_in_changes_between_members_as_percent_of_their_mean_size": 0.0}}}, {"quantity": "the ballistic conductance per area along [001], in 1/(fΩ m²)", "methods_and_checks": ["Plane-wave DFT in VASP, for perfect, free-standing cuts through the crystal, relaxed in r²SCAN, and scaled to each other method's lattice. The cover has one atom in every 2 repeats of the bare film, or 5.6 per nm². It's perfectly ordered, so it changes the bands but scatters nothing. Its atoms lie 4.2 Å apart, in rows that are 4.2 Å apart and run at 45° to [011] and 0° to [001]. Sizes are nominal. The ballistic conductance counts the open channels at 300 K, and isn't a resistivity. It hasn't been checked against measurements."], "members": [{"member": "0.64 nm, of Ti6ClN6", "r²SCAN": 0.835, "PBEsol": 0.84, "RPBE": 0.817}, {"member": "1.06 nm, of Ti10ClN10", "r²SCAN": 1.01, "PBEsol": 1.03, "RPBE": 0.993}], "agreement": {"margin": 0.03, "all methods": {"on_each_member's_sign": {"agree": 2, "disagree": 0}, "on_each_pair's_order": {"agree": 1, "disagree": 0}}, "PBEsol against r²SCAN": {"on_each_member's_sign": {"agree": 2, "disagree": 0}, "on_each_pair's_order": {"agree": 1, "disagree": 0}, "mean_difference": 0.0125, "mean_absolute_difference_as_percent_of_the_mean_size": 1.4, "mean_absolute_difference_in_changes_between_members_as_percent_of_their_mean_size": 8.6}, "RPBE against r²SCAN": {"on_each_member's_sign": {"agree": 2, "disagree": 0}, "on_each_pair's_order": {"agree": 1, "disagree": 0}, "mean_difference": -0.0175, "mean_absolute_difference_as_percent_of_the_mean_size": 1.9, "mean_absolute_difference_in_changes_between_members_as_percent_of_their_mean_size": 0.6}}}, {"quantity": "the adsorption energy over half a molecule, in eV", "methods_and_checks": ["Plane-wave DFT in VASP, for perfect, free-standing cuts through the crystal, relaxed in r²SCAN, and scaled to each other method's lattice. The cover has one atom in every 2 repeats of the bare film, or 5.6 per nm². It's perfectly ordered, so it changes the bands but scatters nothing. Its atoms lie 4.2 Å apart, in rows that are 4.2 Å apart and run at 45° to [011] and 0° to [001]. Sizes are nominal. The ballistic conductance counts the open channels at 300 K, and isn't a resistivity. It hasn't been checked against measurements."], "members": [{"member": "0.64 nm, of Ti6ClN6", "r²SCAN": -2.42, "PBEsol": -2.02, "RPBE": -1.88}, {"member": "1.06 nm, of Ti10ClN10", "r²SCAN": -2.41, "PBEsol": -1.99, "RPBE": -1.88}], "agreement": {"margin": 0.03, "all methods": {"on_each_member's_sign": {"agree": 2, "disagree": 0}, "on_each_pair's_order": {"agree": 0, "disagree": 0, "too_close_to_tell": 1}}, "PBEsol against r²SCAN": {"on_each_member's_sign": {"agree": 2, "disagree": 0}, "on_each_pair's_order": {"agree": 0, "disagree": 0, "too_close_to_tell": 1}, "mean_difference": 0.41, "mean_absolute_difference_as_percent_of_the_mean_size": 17.0, "mean_absolute_difference_in_changes_between_members_as_percent_of_their_mean_size": null}, "RPBE against r²SCAN": {"on_each_member's_sign": {"agree": 2, "disagree": 0}, "on_each_pair's_order": {"agree": 0, "disagree": 0, "too_close_to_tell": 1}, "mean_difference": 0.535, "mean_absolute_difference_as_percent_of_the_mean_size": 22.2, "mean_absolute_difference_in_changes_between_members_as_percent_of_their_mean_size": null}}}]}